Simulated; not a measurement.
{"material": "P-3m1 TiTe₂(0001) on F-43m AlP(110)", "family": "metals on semiconductors and insulators", "design": {"substrate": "AlP", "film": "TiTe2", "fit": 1}, "method": "One abrupt interface between two stoichiometric slabs in vacuum, at 0 K, with the film strained to the substrate. Indices are on the axes of each space group's standard setting. Each crystal was relaxed beforehand in r²SCAN+rVV10 in VASP. The learned potential PET-MAD ranked its faces and endings, and with D3 chose the arrangement, and but for magnetic metals and some other magnets set the film's thinning and inner displacements and each slab's far face, which DFT holds as they are. r²SCAN+rVV10 in our DFT code (PAW, 480 eV, dipole correction) relaxed up to 6 Å on each side of the interface, and the same atoms of each slab alone, for up to three pairs of endings. The values are those of the pair with the highest work of separation less the cost of its two cuts, which is the potential's less what the bare slabs gain in DFT. Band edges are those of the unstrained bulk crystals in HSE06, plus any spin–orbit shift from r²SCAN in VASP, lined up by the atoms' potentials in each slab's middle, and followed to the interface along any field there.", "check_against_measurements": {"summary": "The barriers were compared with published measurements on 249 pairs, whatever face was measured and with a pair's two barriers related by its measured gap, and were 0.45 eV off for electrons and 0.53 for holes (root mean square), with the largest misses on wide gaps. Their differences between two substrates under one metal beat predicting none, though for electrons only narrowly without the gaps of over 5 eV, but those between two metals on one substrate didn't: they were 0.44 eV off against 0.38, though 70% of those measured at 0.2 eV or more had the right sign. The works were compared with those of 62 pairs, mostly from liquid drops on ceramics or glass and then raised by 28% (the median by which the solid metals' calculated surface energies exceed their liquids' measured surface tensions), and were 0.76 J/m² too high on average, most of all on nitrides, SiC and diamond, and their differences were worse than predicting none (1.04 against 0.54 J/m²). The dipole is unchecked. Where two metals' barriers were calculated to differ by 0.65 eV or more, the measured difference was typically a third of that, so a ranking of metals is the calculation's, and may not hold in real contacts. The 25 electron barriers that were calculated at 0.6 eV or less, with 1.5 eV or more for holes, were 0.5 eV too low on average. About a fifth of the library was added after this comparison: most of its magnets, ordered alloys and semimetals, every crystal of over 24 atoms, and those with Pr, Nd or a noble gas. Eleven electron barriers with those metals, seven of them Cr's, were then 0.77 eV off, or 0.43 without Cr on BN, which was 2.2 eV too low. Three more were stopped unfinished.", "properties": {"electron barrier": {"bar": "missed, with an error in a change of substrate of 0.63 eV, against a bar of 0.40 and 1.31 for predicting no change", "least_change_taken_as_resolved": "0.65 eV"}, "hole barrier": {"bar": "missed, with an error in a change of substrate of 0.80 eV, against a bar of 0.40 and 1.71 for predicting no change", "least_change_taken_as_resolved": "0.8 eV"}}, "failed": {"a barrier's change between two metals on one substrate": "an error of 0.44 eV, against a bar of 0.40 and 0.38 for predicting no change", "work of separation": "an error in a change of 1.04 J/m², against a bar of 0.45 and 0.54 for predicting no change"}}, "known_limit": "Against measurements of liquid metals on crystals with a gap, this method's works of separation did worse than predicting no change. They are those of ideal, clean faces, and can be many times the measured ones, above all on diamond, SiC and nitrides. Our DFT code often warns that a k-mesh, which is shifted off Γ, lacks the crystal's symmetry. For 107 bulk crystals with that warning, the HSE06 gaps were within 0.1 eV of VASP's. Its effect on the slabs is untested.", "warnings": ["Nothing tests how far the two crystals would react in time, or whether this interface could be grown. Other faces, endings or oxygen contents can give very different values."], "substrate": {"formula": "AlP", "space_group": "F-43m", "lattice_lengths_A": [5.464, 5.464, 5.464], "face": "(110)", "cells_in_the_ending": 1, "outer_planes_before_relaxing": "AlP, AlP at 1.9 Å", "on_the_relaxed_bare_face": "each element's outermost atom lies at a depth of 0.0 Å for P and 0.6 Å for Al", "hse06_gap_eV": 2.27, "r2scan_rvv10_gap_without_spin_orbit_coupling_eV": 1.86, "spin_orbit_coupling_included": false, "bare_ionisation_energy_eV": 6.29, "bare_electron_affinity_eV": 4.03}, "film": {"formula": "TiTe2", "space_group": "P-3m1", "lattice_lengths_A": [3.782, 3.782, 6.66], "face": "(0001)", "cells_in_the_ending": 1, "outer_planes_before_relaxing": "Te, Ti at 1.7 Å", "on_the_relaxed_bare_face": "each element's outermost atom lies at a depth of 0.0 Å for Te and 1.7 Å for Ti", "note": "The lattice lengths are the unstrained crystal's, and the bare levels the strained film's.", "bare_work_function_eV": 5.04}, "fit": "10 cells of TiTe₂(0001) on 6 of AlP(110), with [1-100] along [1-1-2], in 126.6 Å² and 180 atoms; the film is strained by +2.1% and +0.1% in the plane and −1.0% along its normal", "values": {"electron_barrier_eV": 1.06, "hole_barrier_eV": 1.2, "work_of_separation_J_per_m2": 0.24, "shortest_distance_across_A": 3.41, "interface_dipole_eV": -0.05}, "standard_errors": {}, "definitions": {"electron_barrier_eV": "The substrate's conduction edge less the Fermi level.", "hole_barrier_eV": "The Fermi level less the substrate's valence edge.", "work_of_separation_J_per_m2": "The energy to part the interface into two relaxed slabs, with the film still strained.", "shortest_distance_across_A": "The shortest distance between an atom of the substrate and one of the film.", "interface_dipole_eV": "How far joining raises the film's levels against the substrate's, from where a common vacuum level puts them."}, "search": ["the learned potential PET-MAD, with D3's dispersion, relaxed 32 placings, and has a work of separation of 0.25 J/m² for this one", "AlP ends, before relaxing and in one cell of its face, in AlP, AlP at 1.9 Å", "TiTe₂ ends, before relaxing and in one cell of its face, in Te, Ti at 1.7 Å"], "other_endings": [], "bonding": "shortest distance across 3.41 Å (Te–P, the film's atom first); contacts within 1.17 times their covalent radii and 0.7 Å of both atoms' shortest: none", "structure": {"cell_A": [[3.863, 5.464, 0.0], [-15.453, 10.927, 0.0], [0.0, 0.0, 44.8]], "symbols": "Al P Al P Al P Al P Al P Al P Al P Al P Al P Al P Al P Al P Al P Al P Al P Al P Al P Al P Al P Al P Al P Al P Al P Al P Al P Al P Al P Al P Al P Al P Al P Al P Al P Al P Al P Al P Al P Al P Al P Al P Al P Al P Al P Al P Al P Al P Al P Al P Al P Al P Al P Al P Al P Al P Al P Al P Al P Al P Al P Al P Te Ti Te Te Ti Te Te Ti Te Te Ti Te Te Ti Te Te Ti Te Te Ti Te Te Ti Te Te Ti Te Te Ti Te Te Ti Te Te Ti Te Te Ti Te Te Ti Te Te Ti Te Te Ti Te Te Ti Te Te Ti Te Te Ti Te Te Ti Te", "substrate_atoms": 120, "positions_from_the_learned_potential_A": [[-9.66, 13.25, 7.7], [-11.6, 12.15, 7.09], [-11.59, 10.93, 9.11], [-9.66, 15.03, 9.21], [-9.66, 13.64, 11.15], [-11.59, 12.27, 11.11], [-11.59, 10.93, 13.05], [-9.66, 15.02, 13.05], [-9.66, 13.66, 14.99], [-11.59, 12.29, 14.99], [-11.59, 10.93, 16.92], [-13.52, 9.56, 16.92], [-9.66, 13.66, 18.85], [-11.59, 12.29, 18.85], [-11.59, 10.92, 20.75], [-9.66, 15.01, 20.78], [-9.66, 13.67, 22.76], [-11.59, 12.3, 22.69], [-11.58, 10.54, 24.21], [-9.67, 14.92, 24.75], [-5.8, 7.79, 7.7], [-7.73, 6.69, 7.09], [-7.73, 5.47, 9.11], [-5.8, 9.56, 9.21], [-5.79, 8.18, 11.15], [-7.73, 6.81, 11.11], [-3.86, 10.93, 13.05], [-5.8, 9.56, 13.05], [-5.8, 8.2, 14.99], [-7.73, 6.83, 14.99], [-3.86, 10.93, 16.92], [-5.8, 9.56, 16.92], [-5.8, 8.2, 18.85], [-7.73, 6.83, 18.85], [-3.86, 10.92, 20.76], [-5.79, 9.54, 20.8], [-5.76, 8.2, 22.78], [-7.71, 6.84, 22.69], [-3.83, 10.55, 24.22], [-5.78, 9.46, 24.78], [-9.66, 7.79, 7.7], [-7.73, 12.15, 7.09], [-7.73, 10.93, 9.11], [-9.66, 9.56, 9.21], [-9.66, 8.18, 11.15], [-7.73, 12.27, 11.11], [-7.73, 10.93, 13.05], [-9.66, 9.56, 13.05], [-9.66, 8.2, 14.99], [-7.73, 12.29, 14.99], [-7.73, 10.93, 16.92], [-9.66, 9.56, 16.92], [-9.66, 8.2, 18.85], [-7.73, 12.29, 18.85], [-7.72, 10.91, 20.75], [-9.66, 9.55, 20.78], [-9.65, 8.19, 22.75], [-7.73, 12.3, 22.69], [-7.73, 10.55, 24.21], [-9.65, 9.4, 24.78], [-1.94, 7.79, 7.7], [-3.87, 6.69, 7.09], [-3.86, 5.47, 9.11], [-1.93, 9.56, 9.21], [-1.93, 8.18, 11.15], [-3.86, 6.81, 11.11], [-3.86, 5.46, 13.05], [-5.8, 4.1, 13.05], [-1.93, 8.2, 14.99], [-3.86, 6.83, 14.99], [-3.86, 5.46, 16.92], [-5.8, 4.1, 16.92], [-1.93, 8.2, 18.85], [-3.86, 6.83, 18.85], [-3.87, 5.47, 20.8], [-1.93, 9.55, 20.79], [-1.92, 8.21, 22.77], [-3.85, 6.82, 22.78], [-3.85, 5.24, 24.55], [-1.91, 9.42, 24.77], [-13.53, 13.25, 7.7], [-0.0, 1.22, 7.09], [-0.0, 0.0, 9.11], [1.93, 4.1, 9.21], [-13.52, 13.64, 11.15], [0.0, 1.34, 11.11], [0.0, 0.0, 13.05], [1.93, 4.1, 13.05], [1.93, 2.73, 14.99], [0.0, 1.37, 14.99], [0.0, 0.0, 16.92], [1.93, 4.1, 16.92], [1.93, 2.73, 18.85], [-0.0, 1.37, 18.85], [-11.6, 16.38, 20.76], [1.93, 4.08, 20.79], [1.91, 2.73, 22.76], [-0.02, 1.37, 22.7], [-11.63, 16.02, 24.25], [1.91, 3.93, 24.78], [-1.94, 2.33, 7.7], [-0.0, 6.69, 7.09], [-0.0, 5.47, 9.11], [-1.93, 4.1, 9.21], [-1.93, 2.72, 11.15], [0.0, 6.81, 11.11], [-0.0, 5.46, 13.05], [-1.93, 4.1, 13.05], [-1.93, 2.73, 14.99], [0.0, 6.83, 14.99], [-0.0, 5.46, 16.92], [-1.93, 4.1, 16.92], [-1.93, 2.73, 18.85], [0.0, 6.83, 18.85], [-0.0, 5.45, 20.76], [-1.94, 4.09, 20.79], [-1.96, 2.75, 22.76], [-0.0, 6.83, 22.69], [-0.01, 5.07, 24.22], [-1.93, 3.94, 24.77], [-8.48, 12.3, 37.71], [-7.58, 10.28, 36.01], [-6.3, 12.11, 34.33], [-8.49, 12.23, 31.36], [-7.61, 10.24, 29.63], [-6.4, 12.09, 27.91], [-11.57, 14.49, 37.71], [-10.67, 12.47, 36.01], [-9.39, 14.29, 34.33], [-11.64, 14.51, 31.32], [-10.71, 12.45, 29.73], [-9.41, 14.23, 28.07], [-11.95, 10.66, 37.71], [-11.06, 8.64, 36.01], [-9.77, 10.47, 34.33], [-12.0, 10.63, 31.37], [-11.08, 8.59, 29.7], [-9.85, 10.45, 28.04], [0.79, 5.74, 37.71], [1.69, 3.72, 36.01], [2.98, 5.55, 34.33], [0.71, 5.76, 31.13], [1.71, 3.7, 29.55], [3.04, 5.5, 27.84], [0.41, 1.92, 37.71], [-14.15, 10.83, 36.01], [-12.86, 12.65, 34.33], [0.33, 1.94, 31.23], [-14.14, 10.83, 29.64], [-12.84, 12.59, 27.92], [-2.3, 7.93, 37.71], [-1.4, 5.91, 36.01], [-0.11, 7.74, 34.33], [-2.33, 7.86, 31.03], [-1.41, 5.87, 29.32], [-0.1, 7.68, 27.66], [-2.68, 4.11, 37.71], [-1.79, 2.08, 36.01], [-0.5, 3.91, 34.33], [-2.74, 4.11, 31.05], [-1.81, 2.06, 29.45], [-0.44, 3.82, 27.82], [-5.39, 10.12, 37.71], [-4.49, 8.09, 36.01], [-3.21, 9.92, 34.33], [-5.38, 10.0, 31.22], [-4.58, 8.04, 29.39], [-3.33, 9.92, 27.8], [-5.77, 6.29, 37.71], [-4.88, 4.27, 36.01], [-3.59, 6.1, 34.33], [-5.76, 6.2, 31.1], [-4.93, 4.18, 29.33], [-3.67, 6.06, 27.56], [-8.86, 8.48, 37.71], [-7.97, 6.46, 36.01], [-6.68, 8.28, 34.33], [-8.86, 8.39, 31.32], [-8.04, 6.41, 29.57], [-6.84, 8.26, 27.86]], "relaxed_positions_A": [[-9.66, 13.25, 7.7], [-11.6, 12.15, 7.09], [-11.59, 10.93, 9.11], [-9.66, 15.03, 9.21], [-9.66, 13.64, 11.15], [-11.59, 12.27, 11.11], [-11.59, 10.93, 13.05], [-9.66, 15.02, 13.05], [-9.66, 13.66, 14.99], [-11.59, 12.29, 14.99], [-11.59, 10.93, 16.92], [-13.52, 9.56, 16.92], [-9.66, 13.66, 18.85], [-11.59, 12.29, 18.85], [-11.59, 10.92, 20.77], [-9.66, 15.01, 20.79], [-9.66, 13.68, 22.77], [-11.59, 12.31, 22.7], [-11.58, 10.57, 24.23], [-9.66, 14.92, 24.77], [-5.8, 7.79, 7.7], [-7.73, 6.69, 7.09], [-7.73, 5.47, 9.11], [-5.8, 9.56, 9.21], [-5.79, 8.18, 11.15], [-7.73, 6.81, 11.11], [-3.86, 10.93, 13.05], [-5.8, 9.56, 13.05], [-5.8, 8.2, 14.99], [-7.73, 6.83, 14.99], [-3.86, 10.93, 16.92], [-5.8, 9.56, 16.92], [-5.8, 8.2, 18.85], [-7.73, 6.83, 18.85], [-3.86, 10.92, 20.77], [-5.79, 9.55, 20.8], [-5.77, 8.21, 22.79], [-7.71, 6.85, 22.7], [-3.84, 10.57, 24.24], [-5.78, 9.46, 24.79], [-9.66, 7.79, 7.7], [-7.73, 12.15, 7.09], [-7.73, 10.93, 9.11], [-9.66, 9.56, 9.21], [-9.66, 8.18, 11.15], [-7.73, 12.27, 11.11], [-7.73, 10.93, 13.05], [-9.66, 9.56, 13.05], [-9.66, 8.2, 14.99], [-7.73, 12.29, 14.99], [-7.73, 10.93, 16.92], [-9.66, 9.56, 16.92], [-9.66, 8.2, 18.85], [-7.73, 12.29, 18.85], [-7.72, 10.92, 20.77], [-9.66, 9.55, 20.79], [-9.65, 8.2, 22.76], [-7.73, 12.31, 22.7], [-7.72, 10.57, 24.23], [-9.64, 9.42, 24.78], [-1.94, 7.79, 7.7], [-3.87, 6.69, 7.09], [-3.86, 5.47, 9.11], [-1.93, 9.56, 9.21], [-1.93, 8.18, 11.15], [-3.86, 6.81, 11.11], [-3.86, 5.46, 13.05], [-5.8, 4.1, 13.05], [-1.93, 8.2, 14.99], [-3.86, 6.83, 14.99], [-3.86, 5.46, 16.92], [-5.8, 4.1, 16.92], [-1.93, 8.2, 18.85], [-3.86, 6.83, 18.85], [-3.86, 5.47, 20.79], [-1.93, 9.55, 20.79], [-1.92, 8.22, 22.77], [-3.85, 6.84, 22.75], [-3.86, 5.18, 24.42], [-1.92, 9.42, 24.79], [-13.53, 13.25, 7.7], [-0.0, 1.22, 7.09], [-0.0, 0.0, 9.11], [1.93, 4.1, 9.21], [-13.52, 13.64, 11.15], [0.0, 1.34, 11.11], [0.0, 0.0, 13.05], [1.93, 4.1, 13.05], [1.93, 2.73, 14.99], [0.0, 1.37, 14.99], [0.0, 0.0, 16.92], [1.93, 4.1, 16.92], [1.93, 2.73, 18.85], [0.0, 1.37, 18.85], [-11.6, 16.38, 20.77], [1.93, 4.08, 20.79], [1.91, 2.74, 22.77], [-0.02, 1.37, 22.71], [-11.63, 16.04, 24.28], [1.91, 3.94, 24.8], [-1.94, 2.33, 7.7], [-0.0, 6.69, 7.09], [-0.0, 5.47, 9.11], [-1.93, 4.1, 9.21], [-1.93, 2.72, 11.15], [0.0, 6.81, 11.11], [0.0, 5.46, 13.05], [-1.93, 4.1, 13.05], [-1.93, 2.73, 14.99], [0.0, 6.83, 14.99], [0.0, 5.46, 16.92], [-1.93, 4.1, 16.92], [-1.93, 2.73, 18.85], [0.0, 6.83, 18.85], [-0.0, 5.45, 20.76], [-1.94, 4.08, 20.79], [-1.95, 2.75, 22.78], [-0.0, 6.84, 22.7], [-0.01, 5.1, 24.24], [-1.93, 3.96, 24.8], [-8.49, 12.29, 37.91], [-7.59, 10.27, 36.22], [-6.31, 12.1, 34.53], [-8.49, 12.23, 31.4], [-7.63, 10.23, 29.67], [-6.41, 12.08, 27.96], [-11.58, 14.48, 37.91], [-10.68, 12.46, 36.22], [-9.4, 14.28, 34.53], [-11.63, 14.5, 31.36], [-10.7, 12.45, 29.78], [-9.41, 14.22, 28.1], [-11.97, 10.65, 37.91], [-11.07, 8.63, 36.22], [-9.78, 10.46, 34.53], [-11.99, 10.63, 31.41], [-11.1, 8.6, 29.74], [-9.86, 10.44, 28.08], [0.78, 5.73, 37.91], [1.68, 3.71, 36.22], [2.96, 5.54, 34.53], [0.73, 5.75, 31.19], [1.7, 3.7, 29.61], [3.04, 5.49, 27.91], [0.4, 1.91, 37.91], [-14.16, 10.82, 36.22], [-12.88, 12.64, 34.53], [0.35, 1.93, 31.28], [-14.14, 10.82, 29.7], [-12.84, 12.58, 27.98], [-2.31, 7.92, 37.91], [-1.41, 5.9, 36.22], [-0.13, 7.73, 34.53], [-2.33, 7.87, 31.12], [-1.41, 5.87, 29.42], [-0.11, 7.67, 27.75], [-2.69, 4.1, 37.91], [-1.8, 2.07, 36.22], [-0.51, 3.9, 34.53], [-2.74, 4.1, 31.13], [-1.8, 2.07, 29.52], [-0.45, 3.82, 27.88], [-5.4, 10.11, 37.91], [-4.5, 8.08, 36.22], [-3.22, 9.91, 34.53], [-5.4, 10.01, 31.27], [-4.57, 8.04, 29.49], [-3.33, 9.9, 27.87], [-5.79, 6.28, 37.91], [-4.89, 4.26, 36.22], [-3.6, 6.09, 34.53], [-5.77, 6.2, 31.18], [-4.93, 4.21, 29.42], [-3.66, 6.06, 27.7], [-8.88, 8.47, 37.91], [-7.98, 6.45, 36.22], [-6.69, 8.27, 34.53], [-8.87, 8.39, 31.36], [-8.04, 6.41, 29.62], [-6.82, 8.24, 27.92]], "largest_force_eV_per_A": 0.019}, "run_times": ["structure search with the learned potential PET-MAD and D3 (180 atoms): 294 s on 16 vCPUs (Intel Xeon).", "r²SCAN+rVV10 potentials and edges of a bulk crystal in our DFT code (2 atoms): 12 s on 16 vCPUs (AMD EPYC).", "HSE06 band edges of a bulk crystal in our DFT code (2 atoms): 4 s on 16 vCPUs (AMD EPYC).", "r²SCAN+rVV10 relaxation of a slab in our DFT code, 3 runs (60 to 180 atoms): 57 to 842 s each on 16 vCPUs (AMD EPYC).", "r²SCAN+rVV10 single point of a slab in our DFT code, 3 runs (60 to 180 atoms): 53 to 466 s each on 16 vCPUs (AMD EPYC)."]}